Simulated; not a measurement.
{"material": "Pm-3m YAg(100) on Pnma Ba₅P₄(010)", "family": "metals on semiconductors and insulators", "design": {"substrate": "Ba5P4", "film": "YAg", "fit": 1}, "method": "Our DFT code. r²SCAN+rVV10 with PAW at 480 eV and a dipole correction, on two stoichiometric slabs that meet at one interface, in vacuum. A metal's slab is about 12 Å thick, and another's about 18 to 22 Å, or less in the densest crystals. The learned potential PET-MAD, with D3, thins the strained film, relaxes each slab's far face, and searches the placings of a few stored endings. It moves a magnetic metal, and some other magnets, only as a whole, and those thin as a usual metal does. For up to three pairs of endings, DFT then relaxes up to 6 Å on each side of the interface, with the rest of the film rigid, and the same atoms of each slab alone. The values are those of the pair with the highest work of separation less the cost of its two cuts, which is the potential's less what the bare slabs gain in DFT. Band edges are the unstrained bulk crystals' in HSE06, plus spin–orbit shifts from r²SCAN in VASP where an element is as heavy as Cu (in a magnet, only with Se, Br, Te or I). They are lined up by the atoms' potentials in each slab's middle, and followed to the interface along any field there. Where a metal's carriers enter r²SCAN's own bands, they are read just behind the relaxed atoms. The crystals were relaxed once beforehand in VASP's r²SCAN+rVV10, and PET-MAD ranked their faces.", "check_against_measurements": {"summary": "The barriers were compared with published measurements on 249 pairs, whatever face was measured and with a pair's two barriers related by its measured gap, and were 0.45 eV off for electrons and 0.53 for holes (root mean square), with the largest misses on wide gaps. Their differences between two substrates under one metal beat predicting none, though for electrons only narrowly without the gaps of over 5 eV, but those between two metals on one substrate didn't: they were 0.44 eV off against 0.38, though 70% of those measured at 0.2 eV or more had the right sign. The works were compared with those of 62 pairs, mostly from liquid drops on ceramics or glass and then raised by 28% (the median by which the solid metals' calculated surface energies exceed their liquids' measured surface tensions), and were 0.76 J/m² too high on average, most of all on nitrides, SiC and diamond, and their differences were worse than predicting none (1.04 against 0.54 J/m²). The dipole is unchecked. Where two metals' barriers were calculated to differ by 0.65 eV or more, the measured difference was typically a third of that, so a ranking of metals is the calculation's, and may not hold in real contacts. The 25 electron barriers that were calculated at 0.6 eV or less, with 1.5 eV or more for holes, were 0.5 eV too low on average. About a fifth of the library was added after this comparison: most of its magnets, ordered alloys and semimetals, every crystal of over 24 atoms, and those with Pr, Nd or a noble gas. Eleven electron barriers with those metals, seven of them Cr's, were then 0.77 eV off, or 0.43 without Cr on BN, which was 2.2 eV too low. Three more were stopped unfinished.", "properties": {"electron barrier": {"bar": "missed, with an error in a change of substrate of 0.63 eV, against a bar of 0.40 and 1.31 for predicting no change", "least_change_taken_as_resolved": "0.65 eV"}, "hole barrier": {"bar": "missed, with an error in a change of substrate of 0.80 eV, against a bar of 0.40 and 1.71 for predicting no change", "least_change_taken_as_resolved": "0.8 eV"}}, "failed": {"a barrier's change between two metals on one substrate": "an error of 0.44 eV, against a bar of 0.40 and 0.38 for predicting no change", "work of separation": "an error in a change of 1.04 J/m², against a bar of 0.45 and 0.54 for predicting no change"}}, "known_limit": "Against measurements of liquid metals on crystals with a gap, this method's works of separation did worse than predicting no change. They are those of ideal, clean faces, and can be many times the measured ones, above all on diamond, SiC and nitrides.", "no_result": "The band edges of bulk Ba₅P₄ couldn't be calculated, so no DFT was run on the interface. The electrons did not reach self-consistency.", "run_times": ["structure search with the learned potential PET-MAD and D3 (94 atoms): 136 s on 16 vCPUs (AMD EPYC).", "r²SCAN+rVV10 potentials and edges of a bulk crystal in our DFT code (36 atoms): 35 s on 16 vCPUs (Intel Xeon).", "HSE06 band edges of a bulk crystal in our DFT code (36 atoms): 22 s on 60 vCPUs (AMD EPYC).", "a step, with no result: 1,760 s on 16 vCPUs (AMD EPYC)."]}